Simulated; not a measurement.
{"formula": "Ba3CaRuO6", "space_group": "R-3c", "property": "orbital make-up of the electronic states", "method": {"name": "r²SCAN, with Löwdin's projections of the states", "program": "our DFT code", "known_error": "In our tests on 61 crystals, our DFT code and VASP agreed within 0.05 eV on a centre and 1 point on a share nine times in ten, but another choice of orbitals often changes a share by 10 to 60% of itself, and typically moves a centre by 0.1 eV, or by 0.3 for an early metal's d and 0.7 for a metal's p."}, "notes": ["Our DFT code projects the states on free atoms' orbitals, made orthogonal by Löwdin's method, and our own script averages over energy, so counts and shares are approximate.", "A shell's centre is the mean energy of the middle 80% of its filled states, over all its element's atoms, and its marks are the means around their 10% and 90% points. Its count includes its share of the bonds, so a formally empty shell has one too.", "What a shell has below the lowest energy that is counted, as in the 2s bands of N, O and F, is left out, so its count can be short.", "Energies are from the valence-band top, and states are counted down to −12 eV, or −17 for Ba 5p. A shell may have gaps between its marks, so its centre is a mean and needn't be a level. Weight in a distant band can pull a mark far out, and the centre too.", "The shares of the highest filled and the lowest empty state are means over any states that are degenerate with them. Those within 0.3 eV can differ, since a flatter band nearby can outweigh that state.", "The rest of the states lies in shells that aren't named, such as most elements' outer s, or in no orbital, as between the atoms. Most metals' empty p shells aren't projected on, so their neighbours' counts and shares take in part of that weight.", "The empty d shells of Ba and Ca are projected on for the shares, and not for the counts.", "The d shells of Ba and Ca are wide enough to take in part of the neighbours' states, so their weight in the filled states can be too high.", "These states are calculated without spin–orbit coupling, which would split Ba 5p.", "The remaining notes are on the crystal's structure and ground state.", "r²SCAN can choose the wrong magnetic order, or give one to a crystal that really has none."], "caution": "The crystal's structure or ground state is in some doubt; see the notes after the results.", "structure": {"cell": {"a": 10.308, "c": 11.613}, "sites": [["Ba", "18e", 0.361, 0, 0.25], ["Ca", "6a", 0, 0, 0.25], ["Ru", "6b", 0, 0, 0], ["O", "36f", 0.0198, 0.1686, 0.3956]], "relaxed_in": "r²SCAN", "starting_structure": "a guess, made by putting other elements into another crystal's structure, and relaxing or resizing it with learned potentials"}, "values": {"filled_shells": {"Ba 5p": {"electrons_per_atom": 5.8, "centre_eV": -12.52, "lower_mark_eV": -12.9, "upper_mark_eV": -11.4}, "Ru 4d": {"electrons_per_atom": 5.9, "centre_eV": -3.87, "lower_mark_eV": -5.6, "upper_mark_eV": -0.5}, "O 2p": {"electrons_per_atom": 5.1, "centre_eV": -3.4, "lower_mark_eV": -5.3, "upper_mark_eV": -2.1}}, "shares_within_0.3_eV_of_the_valence_band_top_percent": {"Ru 4d": 59, "O 2p": 32, "Ba 5d": 5, "Ca 3d": 2, "the rest": 3}, "shares_within_0.3_eV_of_the_conduction_band_bottom_percent": {"Ru 4d": 66, "O 2p": 24, "Ba 5d": 6, "Ca 3d": 1, "the rest": 3}, "shares_of_the_highest_filled_state_percent": {"Ru 4d": 57, "O 2p": 38, "Ba 5d": 2, "Ca 3d": 1, "the rest": 2}, "shares_of_the_lowest_empty_state_percent": {"Ru 4d": 65, "O 2p": 22, "Ba 5d": 9, "Ca 3d": 1, "the rest": 3}}, "ground_state": {"method": "r²SCAN", "program": "our DFT code", "energy_above_hull_meV_per_atom": 0, "magnetic_order": "antiferromagnetic"}, "notes_on_the_results": {"notes": ["The highest energy at which Ba 5p holds most of the states is −12.02 eV, and the next band begins 6.30 eV above that.", "The remaining notes are on the crystal's structure and ground state.", "Without a U, the gap in r²SCAN of a compound with moments on an open d shell can be several times too narrow.", "The ground state leaves out spin–orbit coupling, which is strong on Ru, and can change or remove the moments, and with them the order and any gap."]}, "run_times": {"this_property": ["Our DFT code, r²SCAN single point with density of states, 2 runs (22 atoms, 4×4×4 k-mesh, 8×8×8 k-mesh for the density of states, spin-polarised): 61 to 73 s each on 16 vCPUs (AMD EPYC).", "Of these, the runs added for the analysis of the shells (methods run: r²SCAN) used 16 vCPU-minutes.", "Of these, the runs added for the analysis of the band edges (methods run: r²SCAN) used 19 vCPU-minutes.", "A calculation may also rest on runs that weren't added for it."]}}